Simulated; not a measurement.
{"material": "F-43m ScNiBi(110) on P-4m2 InGaSb₂(100) [zincblende (110)]", "family": "junctions of semiconductors and insulators", "design": {"substrate": "InGaSb2", "film": "ScNiBi", "fit": 1}, "method": "One abrupt interface between two stoichiometric slabs in vacuum, at 0 K, with the film strained to the substrate. Indices are on the axes of each space group's standard setting. Each crystal was relaxed beforehand in r²SCAN+rVV10 in VASP. The learned potential PET-MAD ranked its faces and endings, and with D3 chose the arrangement, and but for magnetic metals and some other magnets set the film's thinning and inner displacements and each slab's far face, which DFT holds as they are. r²SCAN+rVV10 in our DFT code (PAW, 480 eV, dipole correction) relaxed up to 6 Å on each side of the interface, and the same atoms of each slab alone, for up to three pairs of endings. The values are those of the pair with the highest work of separation less the cost of its two cuts, which is the potential's less what the bare slabs gain in DFT. Band edges are those of the unstrained bulk crystals in HSE06, plus any spin–orbit shift from r²SCAN in VASP, lined up by the atoms' potentials in each slab's middle, and followed to the interface along any field there.", "check_against_measurements": {"summary": "The valence offsets were compared with published measurements on 103 pairs, whatever face was measured, and the conduction offsets on 40, many of them derived from measured gaps. They were 0.91 and 0.93 eV off (root mean square). Half of the valence offsets were within 0.38 eV, but 19 missed by over 1 eV, and the worst by 3.9 eV. Sorted afterwards, those with a face that is said to be made neutral by a partly filled plane, or with a warning of a field, did no better than predicting no change, and those with a gap of over 6 eV were about 1.2 eV off. The work and the dipole are unchecked. About a fifth of the library was added after this comparison: most of its magnets, ordered alloys and semimetals, every crystal of over 24 atoms, and those with Pr, Nd or a noble gas.", "properties": {"valence offset": {"bar": "missed, with a mean error in a change of 0.92 eV, against a bar of 0.35 and 1.76 for predicting no change", "least_change_taken_as_resolved": "0.95 eV"}, "conduction offset": {"bar": "missed, with a mean error in a change of 0.70 eV, against a bar of 0.35 and 1.42 for predicting no change", "least_change_taken_as_resolved": "0.95 eV"}}}, "known_limit": "Our DFT code often warns that a k-mesh, which is shifted off Γ, lacks the crystal's symmetry. For 107 bulk crystals with that warning, the HSE06 gaps were within 0.1 eV of VASP's. Its effect on the slabs is untested.", "warnings": ["Spin–orbit coupling may close or invert ScNiBi's gap, which these edges don't allow for, so they may be out by a few tenths of an eV.", "Under this face, InGaSb₂'s ordered cell has planes with unlike shares of In and Ga, where a random alloy's are alike. So its bare levels and the values belong to this ordering and ending, and needn't be the alloy's.", "InGaSb₂ is a small ordered cell, which stands for a crystal whose mixed atoms are usually disordered. Its gap and band edges may differ from a random one's by a few tenths of an eV.", "Nothing tests how far the two crystals would react in time, or whether this interface could be grown. Other faces, endings or oxygen contents can give very different values."], "caution": "Some of these results are doubtful; see the notes after them.", "substrate": {"formula": "InGaSb2", "space_group": "P-4m2", "lattice_lengths_A": [4.445, 4.445, 6.388], "face": "(100)", "cells_in_the_ending": 1, "outer_planes_before_relaxing": "GaSb, InSb at 2.2 Å", "on_the_relaxed_bare_face": "each element's outermost atom lies at a depth of 0.0 Å for Sb, 0.9 Å for Ga and 2.4 Å for In", "hse06_gap_eV": 0.11, "r2scan_rvv10_gap_without_spin_orbit_coupling_eV": 0.06, "spin_orbit_coupling_included": true, "bare_ionisation_energy_eV": 4.59, "bare_electron_affinity_eV": 4.48}, "film": {"formula": "ScNiBi", "space_group": "F-43m", "lattice_lengths_A": [6.195, 6.195, 6.195], "face": "(110)", "cells_in_the_ending": 1, "outer_planes_before_relaxing": "ScNiBi, ScNiBi at 2.2 Å", "on_the_relaxed_bare_face": "each element's outermost atom lies at a depth of 0.0 Å for Bi, 0.3 Å for Sc and 0.4 Å for Ni", "note": "The lattice lengths are the unstrained crystal's, and the bare levels the strained film's.", "hse06_gap_eV": 0.2, "r2scan_rvv10_gap_without_spin_orbit_coupling_eV": 0.26, "spin_orbit_coupling_included": true, "bare_ionisation_energy_eV": 3.86, "bare_electron_affinity_eV": 3.65}, "fit": "1 cell of ScNiBi(110) on 1 of InGaSb₂(100), with [1-10] along [010], in 28.4 Å² and 53 atoms; the film is strained by +3.1% and +1.5% in the plane and −1.3% along its normal", "values": {"valence_offset_eV": 0.5, "conduction_offset_eV": 0.6, "work_of_separation_J_per_m2": 1.84, "shortest_distance_across_A": 2.53, "interface_dipole_eV": -0.23, "alignment": "a broken gap (type III), with the lower conduction edge in InGaSb₂ and the higher valence edge in ScNiBi"}, "standard_errors": {"valence_offset_eV": 0.2, "conduction_offset_eV": 0.2, "interface_dipole_eV": 0.2}, "definitions": {"valence_offset_eV": "The film's valence edge less the substrate's.", "conduction_offset_eV": "The film's conduction edge less the substrate's.", "work_of_separation_J_per_m2": "The energy to part the interface into two relaxed slabs, with the film still strained.", "shortest_distance_across_A": "The shortest distance between an atom of the substrate and one of the film.", "interface_dipole_eV": "How far joining raises the film's levels against the substrate's, from where a common vacuum level puts them.", "standard_errors": "Rough allowances for tied endings, a field in a slab, charge in r²SCAN's bands or a semimetal's gap on the k-mesh. They aren't statistical, and leave out the method's own error."}, "search": ["the learned potential PET-MAD, with D3's dispersion, relaxed 32 placings of 2 pairs of endings, and has a work of separation of 1.86 J/m² for this one", "InGaSb₂ ends, before relaxing and in one cell of its face, in GaSb, InSb at 2.2 Å", "ScNiBi ends, before relaxing and in one cell of its face, in ScNiBi, ScNiBi at 2.2 Å", "InGaSb₂'s indices are on its ordered cell's axes, and its (100) is the (110) face of its parent zincblende"], "other_endings": ["in the same DFT with InGaSb₂ ending in InSb, GaSb at 2.2 Å, which ranks 0.06 J/m² behind: valence offset +0.49 eV, conduction offset +0.58 eV, dipole −0.10 eV and work of separation 1.78 J/m², with a bare ionisation energy of 4.44 eV for InGaSb₂ and Ni–Sb nearest across (its joined cell's furthest atom, of Sb, moved 0.22 Å; less sure, for charge in r²SCAN's own bands)"], "bonding": "shortest distance across 2.53 Å (Ni–Sb, the film's atom first); contacts within 1.17 times their covalent radii and 0.7 Å of both atoms' shortest: Ni–Sb 3.5 per nm² at 2.53 Å, Bi–Ga 3.5 per nm² at 2.82 Å, Sc–Ga 3.5 per nm² at 2.85 Å, Sc–Sb 7.0 per nm² at 3.07 Å", "structure": {"cell_A": [[4.445, 0.0, 0.0], [0.0, 6.388, 0.0], [0.0, 0.0, 57.6]], "symbols": "In Sb Ga Sb In Sb Ga Sb In Sb Ga Sb In Sb Ga Sb In Sb Ga Sb Sc Ni Bi Sc Ni Bi Sc Ni Bi Sc Ni Bi Sc Ni Bi Sc Ni Bi Sc Ni Bi Sc Ni Bi Sc Ni Bi Sc Ni Bi Sc Ni Bi", "substrate_atoms": 20, "positions_from_the_learned_potential_A": [[4.44, 5.94, 7.48], [2.22, 4.46, 6.73], [2.23, 3.25, 9.12], [0.0, 1.75, 9.18], [0.0, 0.0, 11.39], [2.22, 4.68, 11.39], [2.22, 3.19, 13.62], [0.0, 1.71, 13.62], [0.0, 0.0, 15.84], [2.22, 4.68, 15.84], [2.22, 3.19, 18.06], [0.0, 1.71, 18.06], [0.0, 0.0, 20.28], [2.22, 4.68, 20.28], [2.22, 3.16, 22.46], [0.0, 1.69, 22.53], [0.0, 0.02, 24.78], [2.22, 4.7, 24.65], [2.22, 3.3, 26.84], [0.0, 1.63, 27.09], [2.23, 1.63, 50.56], [0.01, 0.07, 50.49], [2.23, 4.94, 50.87], [0.01, 4.96, 48.58], [2.23, 3.36, 48.55], [0.01, 1.8, 48.51], [2.23, 1.76, 46.37], [0.01, 0.16, 46.36], [2.23, 4.97, 46.38], [0.01, 4.96, 44.23], [2.23, 3.35, 44.23], [0.01, 1.78, 44.23], [2.23, 1.76, 42.07], [0.01, 0.16, 42.07], [2.23, 4.97, 42.07], [0.01, 4.96, 39.9], [2.23, 3.35, 39.9], [0.01, 1.78, 39.91], [2.23, 1.76, 37.74], [0.01, 0.16, 37.74], [2.23, 4.97, 37.74], [0.01, 4.96, 35.58], [2.23, 3.35, 35.58], [0.01, 1.78, 35.58], [2.23, 1.77, 33.44], [0.01, 0.15, 33.45], [2.23, 4.98, 33.42], [0.01, 4.94, 31.24], [2.23, 3.37, 31.26], [0.0, 1.77, 31.31], [2.23, 1.74, 29.19], [0.0, 0.18, 29.19], [2.23, 5.02, 29.07]], "relaxed_positions_A": [[4.44, 5.94, 7.48], [2.22, 4.46, 6.73], [2.23, 3.25, 9.12], [0.0, 1.75, 9.18], [0.0, 0.0, 11.39], [2.22, 4.68, 11.39], [2.22, 3.19, 13.62], [0.0, 1.71, 13.62], [0.0, 0.0, 15.84], [2.22, 4.68, 15.84], [2.22, 3.19, 18.06], [0.0, 1.71, 18.06], [0.0, 0.0, 20.28], [2.22, 4.68, 20.28], [2.22, 3.17, 22.47], [0.0, 1.69, 22.53], [0.0, 0.03, 24.79], [2.22, 4.71, 24.65], [2.23, 3.31, 26.85], [0.0, 1.63, 27.1], [2.23, 1.62, 50.58], [0.0, 0.06, 50.51], [2.23, 4.93, 50.89], [0.01, 4.95, 48.61], [2.23, 3.35, 48.57], [0.0, 1.79, 48.54], [2.23, 1.75, 46.39], [0.01, 0.15, 46.38], [2.23, 4.97, 46.41], [0.01, 4.95, 44.25], [2.23, 3.35, 44.25], [0.0, 1.77, 44.25], [2.23, 1.75, 42.09], [0.01, 0.15, 42.09], [2.23, 4.96, 42.09], [0.01, 4.95, 39.93], [2.23, 3.35, 39.93], [0.0, 1.77, 39.93], [2.23, 1.75, 37.77], [0.01, 0.15, 37.77], [2.23, 4.96, 37.77], [0.01, 4.95, 35.61], [2.23, 3.35, 35.61], [0.0, 1.77, 35.61], [2.23, 1.75, 33.46], [0.01, 0.15, 33.46], [2.23, 4.96, 33.44], [0.0, 4.95, 31.27], [2.23, 3.35, 31.27], [0.01, 1.78, 31.34], [2.23, 1.71, 29.22], [0.0, 0.21, 29.2], [2.23, 5.01, 29.1]], "largest_force_eV_per_A": 0.042}, "notes_on_the_results": {"warnings": ["r²SCAN inverts InGaSb₂'s bands, at least with spin–orbit coupling, so its shifts are those of its p and s levels at Γ, which were told apart once beforehand. Its edges are less sure for that.", "In r²SCAN's narrower gaps the two crystals' bands overlap, so charge that passes between them may make the offsets too small."]}, "run_times": ["structure search with the learned potential PET-MAD and D3 (53 atoms): 105 s on 16 vCPUs (AMD EPYC).", "r²SCAN+rVV10 potentials and edges of a bulk crystal in our DFT code, 2 runs (3 to 4 atoms): 4 to 10 s each on 16 vCPUs (AMD EPYC).", "HSE06 band edges of a bulk crystal in our DFT code, 2 runs (3 to 4 atoms): 6 to 7 s each on 16 vCPUs (AMD EPYC).", "r²SCAN+rVV10 relaxation of a slab in our DFT code, 5 runs (20 to 53 atoms): 31 to 267 s each on 16 vCPUs (AMD EPYC, Intel Xeon).", "r²SCAN+rVV10 single point of a slab in our DFT code, 5 runs (20 to 53 atoms): 13 to 96 s each on 16 vCPUs (AMD EPYC)."]}